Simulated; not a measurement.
{"formula": "MgTi6S12", "space_group": "C2/m", "property": "orbital make-up of the electronic states", "method": {"name": "r²SCAN, with Löwdin's projections of the states", "program": "our DFT code", "known_error": "In our tests on 61 crystals, our DFT code and VASP agreed within 0.05 eV on a centre and 1 point on a share nine times in ten, but another choice of orbitals often changes a share by 10 to 60% of itself, and typically moves a centre by 0.1 eV, or by 0.3 for an early metal's d and 0.7 for a metal's p."}, "notes": ["Our DFT code projects the states on free atoms' orbitals, made orthogonal by Löwdin's method, and our own script averages over energy, so counts and shares are approximate.", "A shell's centre is the mean energy of the middle 80% of its filled states, over all its element's atoms, and its marks are the means around their 10% and 90% points. Its count includes its share of the bonds, so a formally empty shell has one too.", "Energies are from the Fermi level, and states are counted down to −17 eV. A shell may have gaps between its marks, so its centre is a mean and needn't be a level. Weight in a distant band can pull a mark far out, and the centre too.", "Densities of states are of both spins, and are converged to about 5%, except beside narrow peaks and in dips. Those at the Fermi level are averaged over about 0.1 eV, so beside a steep edge they take in its tail.", "The rest of the states lies in shells that aren't named, such as most elements' outer s, or in no orbital, as between the atoms. Most metals' empty p shells aren't projected on, so their neighbours' counts and shares take in part of that weight."], "structure": {"cell": {"a": 13.543, "b": 10.262, "c": 5.936, "beta": 115.66}, "sites": [["Mg", "2a", 0, 0, 0], ["Ti", "4i", 0.2623, 0, 0.2565], ["Ti", "8j", 0.2476, 0.3336, 0.2562], ["S", "4i", 0.1351, 0, 0.4646], ["S", "4i", 0.3687, 0, 0.0264], ["S", "8j", 0.1309, 0.3307, 0.4663], ["S", "8j", 0.1359, 0.1651, 0.9693]], "relaxed_in": "r²SCAN", "starting_structure": "a guess, made by putting other elements into another crystal's structure, and relaxing or resizing it with learned potentials"}, "values": {"filled_shells": {"Ti 3d": {"electrons_per_atom": 2.7, "centre_eV": null, "lower_mark_eV": null, "upper_mark_eV": -1.0}, "S 3p": {"electrons_per_atom": 4.6, "centre_eV": -3.63, "lower_mark_eV": -5.4, "upper_mark_eV": -2.0}}, "states_at_the_fermi_level_per_eV_per_atom": 0.48, "mean_states_per_eV_per_atom_in_ranges_from_the_fermi_level": {"−1.5 to 0 eV": 0.14, "−0.3 to 0 eV": 0.34, "0 to 0.3 eV": 0.63, "0 to 1.5 eV": 0.96}, "shares_at_the_fermi_level_percent": {"Ti 3d": 80, "S 3p": 15, "the rest": 5}, "states_at_the_fermi_level_per_eV_per_atom_of_its_element": {"Ti 3d": 1.2, "S 3p": 0.11}}, "ground_state": {"method": "r²SCAN", "program": "our DFT code", "energy_above_hull_meV_per_atom": 1, "magnetic_order": "none"}, "notes_on_the_results": {"notes": ["Part of Ti 3d lies far down, among the s bands, which pull its lower mark down to −8.4 eV, and can pull its centre too, which comes out at −3.64 eV, so neither is given as a value.", "Within 1.5 eV of the Fermi level the density of states, per eV and atom and averaged over about 0.1 eV, is highest (1.69) at +1.25 eV. Unaveraged, it is under 0.002, as in a gap or a very light band, from about −0.73 to −0.38 eV.", "The remaining notes are on the crystal's structure and ground state.", "The ground state's Fermi level lies about 0.4 eV above a gap of about 0.4 eV, with 2 electrons between them for every 19 atoms."]}, "run_times": {"this_property": ["Our DFT code, r²SCAN single point with density of states (19 atoms, 175 k-points, 972-point k-mesh for the density of states): 78 s on 16 vCPUs (AMD EPYC)."]}}